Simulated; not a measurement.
{"series": "Wet etching by peracetic acid with HF, as an oxidant, with 3 further water molecules: MH₂ with two M′H₃ groups, one of which leaves", "what_changes": "the elements M and M′", "about": "These values are gathered from the members' own records, and the series may have further members that aren't given here. A pair of members is compared in the methods that have both. The methods disagree on it if two put it in opposite orders, each by more than any stated margin, and it's otherwise too close to tell if one is within that margin. Signs are counted likewise. A percentage is null where the mean size is within the margin. Agreement between methods doesn't show that they're right.", "quantities": [{"quantity": "the free-energy barrier at 25 °C, in kJ/mol, as the largest rise from the separate reactants, their complex or an intermediate", "methods_and_checks": ["Each cluster is a free molecule, whose name gives the bond that breaks after a dash, or as atoms 1 and 2 of its SMILES, and one step's rate isn't a film's etch rate. The functionals' values are def2-TZVPD single points by PySCF 2.15.1, in SMD water unless another continuum is named, on B3LYP-D4's structures, which a learned potential proposed, and with B3LYP-D4's vibrations. Any CCSD(T) is Psi4 1.11's DLPNO, with MP2's correction to the basis limit and ωB97M-V's solvation. The separate reactants are the cluster alone, and the etchant with its waters, each at 1 mol/L but for water, which is pure. Every method's barrier is along the path whose top is the lowest found by ωB97M-V, though it may start from a minimum beside that path, and every method's highest free energy is on that same path, which needn't be the lowest by the other methods. These calculations missed their check against measurements. ωB97M-V's barriers are 13 kJ/mol (17%) off on average for molecules in water, and order 49 of 53 clearly different pairs rightly, but its differences are about as far off as the measured ones are large. Against films' etch rates it's 27 kJ/mol (30%) off for Si, Ge and their compounds, and 44 (54%) too low for metals' oxides. It orders only 24 of 35 clear pairs of films rightly, and wrongly makes nitride faster than silica in dilute HF, and Ge slower than Si in H₂O₂.", "In our oxidations by peroxides, ωB97M-V is on average 14 kJ/mol (about 12% of the barrier) above CCSD(T) at 100 highest saddles whose O–O is over 1.7 Å, by up to 49, but on average level with it at 292 shorter ones. So a barrier with a long O–O is probably too high, and its choice between two mechanisms with unlike O–O lengths is unreliable.", "The products' complex is the lowest oxidised form that was found, which may lie further steps beyond the last saddle.", "The etchant's parts start together, and the cost of bringing them together from a dilute bath is left out."], "members": [{"member": "SiH₂(GeH₃)–GeH₃", "note": "Oxidation in one step. Its zero leaves out the coming together of C₂H₄O₃ and HF from a dilute bath, whose free energy is +7 kJ/mol by ωB97M-V at 1 mol/L, from three waters round each.", "ωB97M-V": 118.7, "PBE0-D3(BJ)": 106.4, "r²SCAN-D4": 81.5, "LC-ωPBE-D3(BJ)": 136.2, "ωB97M-V in C-PCM": 129.3}, {"member": "GeH₂(SiH₃)–SiH₃", "note": "Oxidation in one step. Its zero leaves out the coming together of C₂H₄O₃ and HF from a dilute bath, whose free energy is +7 kJ/mol by ωB97M-V at 1 mol/L, from three waters round each.", "ωB97M-V": 111.1, "PBE0-D3(BJ)": 97.4, "r²SCAN-D4": 71.1, "LC-ωPBE-D3(BJ)": 128.9, "ωB97M-V in C-PCM": 117.7}, {"member": "GeH₂(GeH₃)–GeH₃", "note": "Oxidation in one step. Its zero leaves out the coming together of C₂H₄O₃ and HF from a dilute bath, whose free energy is +7 kJ/mol by ωB97M-V at 1 mol/L, from three waters round each. Its record lists a doubt.", "ωB97M-V": 154.8, "PBE0-D3(BJ)": 129.0, "r²SCAN-D4": 88.7, "LC-ωPBE-D3(BJ)": 178.9, "ωB97M-V in C-PCM": 164.7}], "agreement": {"margin": 4.0, "all methods": {"on_each_member's_sign": {"agree": 3, "disagree": 0}, "on_each_pair's_order": {"agree": 3, "disagree": 0}}, "PBE0-D3(BJ) against ωB97M-V": {"on_each_member's_sign": {"agree": 3, "disagree": 0}, "on_each_pair's_order": {"agree": 3, "disagree": 0}, "mean_difference": -17.3, "mean_absolute_difference_as_percent_of_the_mean_size": 13.5, "mean_absolute_difference_in_changes_between_members_as_percent_of_their_mean_size": 30.9}, "r²SCAN-D4 against ωB97M-V": {"on_each_member's_sign": {"agree": 3, "disagree": 0}, "on_each_pair's_order": {"agree": 3, "disagree": 0}, "mean_difference": -47.8, "mean_absolute_difference_as_percent_of_the_mean_size": 37.3, "mean_absolute_difference_in_changes_between_members_as_percent_of_their_mean_size": 66.1}, "LC-ωPBE-D3(BJ) against ωB97M-V": {"on_each_member's_sign": {"agree": 3, "disagree": 0}, "on_each_pair's_order": {"agree": 3, "disagree": 0}, "mean_difference": 19.8, "mean_absolute_difference_as_percent_of_the_mean_size": 15.4, "mean_absolute_difference_in_changes_between_members_as_percent_of_their_mean_size": 15.1}, "ωB97M-V in C-PCM against ωB97M-V": {"on_each_member's_sign": {"agree": 3, "disagree": 0}, "on_each_pair's_order": {"agree": 3, "disagree": 0}, "mean_difference": 9.03, "mean_absolute_difference_as_percent_of_the_mean_size": 7.0, "mean_absolute_difference_in_changes_between_members_as_percent_of_their_mean_size": 9.2}}}, {"quantity": "the path's highest free energy above the separate reactants at 25 °C, in kJ/mol", "methods_and_checks": ["Each cluster is a free molecule, whose name gives the bond that breaks after a dash, or as atoms 1 and 2 of its SMILES, and one step's rate isn't a film's etch rate. The functionals' values are def2-TZVPD single points by PySCF 2.15.1, in SMD water unless another continuum is named, on B3LYP-D4's structures, which a learned potential proposed, and with B3LYP-D4's vibrations. Any CCSD(T) is Psi4 1.11's DLPNO, with MP2's correction to the basis limit and ωB97M-V's solvation. The separate reactants are the cluster alone, and the etchant with its waters, each at 1 mol/L but for water, which is pure. Every method's barrier is along the path whose top is the lowest found by ωB97M-V, though it may start from a minimum beside that path, and every method's highest free energy is on that same path, which needn't be the lowest by the other methods. These calculations missed their check against measurements. ωB97M-V's barriers are 13 kJ/mol (17%) off on average for molecules in water, and order 49 of 53 clearly different pairs rightly, but its differences are about as far off as the measured ones are large. Against films' etch rates it's 27 kJ/mol (30%) off for Si, Ge and their compounds, and 44 (54%) too low for metals' oxides. It orders only 24 of 35 clear pairs of films rightly, and wrongly makes nitride faster than silica in dilute HF, and Ge slower than Si in H₂O₂.", "In our oxidations by peroxides, ωB97M-V is on average 14 kJ/mol (about 12% of the barrier) above CCSD(T) at 100 highest saddles whose O–O is over 1.7 Å, by up to 49, but on average level with it at 292 shorter ones. So a barrier with a long O–O is probably too high, and its choice between two mechanisms with unlike O–O lengths is unreliable.", "The products' complex is the lowest oxidised form that was found, which may lie further steps beyond the last saddle.", "The etchant's parts start together, and the cost of bringing them together from a dilute bath is left out."], "members": [{"member": "SiH₂(GeH₃)–GeH₃", "ωB97M-V": 118.7, "PBE0-D3(BJ)": 106.4, "r²SCAN-D4": 81.5, "LC-ωPBE-D3(BJ)": 136.2, "ωB97M-V in C-PCM": 129.3}, {"member": "GeH₂(SiH₃)–SiH₃", "ωB97M-V": 111.1, "PBE0-D3(BJ)": 97.4, "r²SCAN-D4": 71.1, "LC-ωPBE-D3(BJ)": 128.9, "ωB97M-V in C-PCM": 117.7}, {"member": "GeH₂(GeH₃)–GeH₃", "ωB97M-V": 154.8, "PBE0-D3(BJ)": 129.0, "r²SCAN-D4": 88.7, "LC-ωPBE-D3(BJ)": 178.9, "ωB97M-V in C-PCM": 164.7}], "agreement": {"margin": 4.0, "all methods": {"on_each_member's_sign": {"agree": 3, "disagree": 0}, "on_each_pair's_order": {"agree": 3, "disagree": 0}}, "PBE0-D3(BJ) against ωB97M-V": {"on_each_member's_sign": {"agree": 3, "disagree": 0}, "on_each_pair's_order": {"agree": 3, "disagree": 0}, "mean_difference": -17.3, "mean_absolute_difference_as_percent_of_the_mean_size": 13.5, "mean_absolute_difference_in_changes_between_members_as_percent_of_their_mean_size": 30.9}, "r²SCAN-D4 against ωB97M-V": {"on_each_member's_sign": {"agree": 3, "disagree": 0}, "on_each_pair's_order": {"agree": 3, "disagree": 0}, "mean_difference": -47.8, "mean_absolute_difference_as_percent_of_the_mean_size": 37.3, "mean_absolute_difference_in_changes_between_members_as_percent_of_their_mean_size": 66.1}, "LC-ωPBE-D3(BJ) against ωB97M-V": {"on_each_member's_sign": {"agree": 3, "disagree": 0}, "on_each_pair's_order": {"agree": 3, "disagree": 0}, "mean_difference": 19.8, "mean_absolute_difference_as_percent_of_the_mean_size": 15.4, "mean_absolute_difference_in_changes_between_members_as_percent_of_their_mean_size": 15.1}, "ωB97M-V in C-PCM against ωB97M-V": {"on_each_member's_sign": {"agree": 3, "disagree": 0}, "on_each_pair's_order": {"agree": 3, "disagree": 0}, "mean_difference": 9.03, "mean_absolute_difference_as_percent_of_the_mean_size": 7.0, "mean_absolute_difference_in_changes_between_members_as_percent_of_their_mean_size": 9.2}}}]}